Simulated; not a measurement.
{"material": "R-3m KSmS₂(10-14) on P-4m2 Si₃Ge(210) [diamond structure (310)]", "family": "junctions of semiconductors and insulators", "design": {"substrate": "Si3Ge", "film": "KSmS2", "fit": 1}, "method": "One abrupt interface between two stoichiometric slabs in vacuum, at 0 K, with the film strained to the substrate. Indices are on the axes of each space group's standard setting. Each crystal was relaxed beforehand in r²SCAN+rVV10 in VASP. The learned potential PET-MAD ranked its faces and endings, and with D3 chose the arrangement, and but for magnetic metals and some other magnets set the film's thinning and inner displacements and each slab's far face, which DFT holds as they are. r²SCAN+rVV10 in our DFT code (PAW, 480 eV, dipole correction) relaxed up to 6 Å on each side of the interface, and the same atoms of each slab alone, for up to three pairs of endings. The values are those of the pair with the highest work of separation less the cost of its two cuts, which is the potential's less what the bare slabs gain in DFT. Band edges are those of the unstrained bulk crystals in HSE06, plus any spin–orbit shift from r²SCAN in VASP, lined up by the atoms' potentials in each slab's middle, and followed to the interface along any field there.", "check_against_measurements": {"summary": "The valence offsets were compared with published measurements on 103 pairs, whatever face was measured, and the conduction offsets on 40, many of them derived from measured gaps. They were 0.91 and 0.93 eV off (root mean square). Half of the valence offsets were within 0.38 eV, but 19 missed by over 1 eV, and the worst by 3.9 eV. Sorted afterwards, those with a face that is said to be made neutral by a partly filled plane, or with a warning of a field, did no better than predicting no change, and those with a gap of over 6 eV were about 1.2 eV off. The work and the dipole are unchecked. About a fifth of the library was added after this comparison: most of its magnets, ordered alloys and semimetals, every crystal of over 24 atoms, and those with Pr, Nd or a noble gas.", "properties": {"valence offset": {"bar": "missed, with a mean error in a change of 0.92 eV, against a bar of 0.35 and 1.76 for predicting no change", "least_change_taken_as_resolved": "0.95 eV"}, "conduction offset": {"bar": "missed, with a mean error in a change of 0.70 eV, against a bar of 0.35 and 1.42 for predicting no change", "least_change_taken_as_resolved": "0.95 eV"}}}, "known_limit": "Where our DFT code holds a lanthanide's 4f shell in the core, it uses pslibrary's PAW files with an added f projector. That projector was set by agreement with VASP, so a repeat in VASP isn't wholly independent.", "warnings": ["Under this face, Si₃Ge's ordered cell has planes with unlike shares of Si and Ge, where a random alloy's are alike. So its bare levels and the values belong to this ordering and ending, and needn't be the alloy's.", "The 4f electrons of Sm are held in the core, as for a trivalent atom, by pslibrary's PAW files with an added f projector that was set by agreement with VASP.", "Si₃Ge is a small ordered cell, which stands for a crystal whose mixed atoms are usually disordered. Its gap and band edges may differ from a random one's by a few tenths of an eV.", "Nothing tests how far the two crystals would react in time, or whether this interface could be grown. Other faces, endings or oxygen contents can give very different values."], "caution": "Some of these results are doubtful; see the notes after them.", "substrate": {"formula": "Si3Ge", "space_group": "P-4m2", "lattice_lengths_A": [3.868, 3.868, 5.496], "face": "(210)", "cells_in_the_ending": 1, "outer_planes_before_relaxing": "Si, SiGe at 0.9 Å, Si₂ at 1.7 Å, SiGe at 2.6 Å (the cut goes through a plane of Si₂, and leaves it partly filled, with Si)", "on_the_relaxed_bare_face": "each element's outermost atom lies at a depth of 0.0 Å for Ge and 0.4 Å for Si", "hse06_gap_eV": 0.82, "r2scan_rvv10_gap_without_spin_orbit_coupling_eV": 0.47, "spin_orbit_coupling_included": true, "bare_ionisation_energy_eV": 4.93, "bare_electron_affinity_eV": 4.1}, "film": {"formula": "KSmS2", "space_group": "R-3m", "lattice_lengths_A": [4.114, 4.114, 21.859], "face": "(10-14)", "cells_in_the_ending": 1, "outer_planes_before_relaxing": "KSmS, S at 0.3 Å, KSmS at 3.1 Å", "on_the_relaxed_bare_face": "each element's outermost atom lies at a depth of 0.0 Å for S, 0.0 Å for K and 0.3 Å for Sm", "note": "The lattice lengths are the unstrained crystal's, and the bare levels the strained film's.", "hse06_gap_eV": 3.09, "r2scan_rvv10_gap_without_spin_orbit_coupling_eV": 2.55, "spin_orbit_coupling_included": true, "bare_ionisation_energy_eV": 5.37, "bare_electron_affinity_eV": 2.28}, "fit": "4 cells of KSmS₂(10-14) on 3 of Si₃Ge(210), with [20-2-1] along [1-20], in 142.6 Å² and 286 atoms; the film is strained by +0.2% and −0.6% in the plane and +0.3% along its normal", "values": {"valence_offset_eV": -1.58, "conduction_offset_eV": 0.68, "work_of_separation_J_per_m2": 0.71, "shortest_distance_across_A": 2.24, "interface_dipole_eV": -1.14, "alignment": "straddling (type I), with the lower conduction edge in Si₃Ge and the higher valence edge in Si₃Ge"}, "standard_errors": {}, "definitions": {"valence_offset_eV": "The film's valence edge less the substrate's.", "conduction_offset_eV": "The film's conduction edge less the substrate's.", "work_of_separation_J_per_m2": "The energy to part the interface into two relaxed slabs, with the film still strained.", "shortest_distance_across_A": "The shortest distance between an atom of the substrate and one of the film.", "interface_dipole_eV": "How far joining raises the film's levels against the substrate's, from where a common vacuum level puts them."}, "search": ["the learned potential PET-MAD, with D3's dispersion, relaxed 32 placings, and has a work of separation of 0.76 J/m² for this one", "Si₃Ge ends, before relaxing and in one cell of its face, in Si, SiGe at 0.9 Å, Si₂ at 1.7 Å, SiGe at 2.6 Å (the cut goes through a plane of Si₂, and leaves it partly filled, with Si)", "KSmS₂ ends, before relaxing and in one cell of its face, in KSmS, S at 0.3 Å, KSmS at 3.1 Å", "Si₃Ge's indices are on its ordered cell's axes, and its (210) is the (310) face of its parent diamond structure", "the far face of Si₃Ge, away from the interface, is capped with hydrogen, which the count of atoms includes", "the potential has no spin, and was given Y in place of Sm"], "other_endings": [], "bonding": "shortest distance across 2.24 Å (S–Si, the film's atom first); contacts within 1.17 times their covalent radii and 0.7 Å of both atoms' shortest: S–Si 2.1 per nm² at 2.24–2.25 Å, Sm–Si 2.1 per nm² at 2.95–3.31 Å, K–Ge 3.5 per nm² at 3.09–3.77 Å", "structure": {"cell_A": [[0.0, 8.649, 0.0], [-16.488, 0.0, 0.0], [0.0, 0.0, 57.6]], "symbols": "Si Ge Si Si Si Ge Si Si Si Ge Si Si Si Ge Si Si Si Ge Si Si Si Ge Si Si Si Ge Si Si Si Ge Si Si Si Ge Si Si Si Ge Si Si Si Ge Si Si Si Ge Si Si Si Ge Si Si H H H H H H Si Ge Si Si Si Ge Si Si Si Ge Si Si Si Ge Si Si Si Ge Si Si Si Ge Si Si Si Ge Si Si Si Ge Si Si Si Ge Si Si Si Ge Si Si Si Ge Si Si Si Ge Si Si Si Ge Si Si H H H H H H Si Ge Si Si Si Ge Si Si Si Ge Si Si Si Ge Si Si Si Ge Si Si Si Ge Si Si Si Ge Si Si Si Ge Si Si Si Ge Si Si Si Ge Si Si Si Ge Si Si Si Ge Si Si Si Ge Si Si H H H H H H S K Sm S S K Sm S S K Sm S S K Sm S S K Sm S S K Sm S S K Sm S S K Sm S S K Sm S S K Sm S S K Sm S S K Sm S S K Sm S S K Sm S S K Sm S S K Sm S S K Sm S S K Sm S S K Sm S S K Sm S S K Sm S S K Sm S S K Sm S S K Sm S S K Sm S S K Sm S S K Sm S S K Sm S", "substrate_atoms": 174, "positions_from_the_learned_potential_A": [[-8.0, 4.6, 8.06], [-10.89, 1.83, 8.91], [-9.6, 6.06, 8.96], [-8.3, 7.75, 9.88], [-6.9, 3.45, 9.79], [-10.99, 5.16, 10.67], [-9.6, 0.88, 10.68], [-8.24, 2.6, 11.53], [-6.89, 6.9, 11.55], [-11.0, 0.0, 12.4], [-9.58, 4.33, 12.4], [-8.24, 6.05, 13.28], [-6.91, 1.73, 13.26], [-10.99, 3.46, 14.13], [-9.59, 7.78, 14.13], [-8.24, 0.86, 15.0], [-6.9, 5.19, 15.0], [-10.99, 6.92, 15.86], [-9.59, 2.59, 15.86], [-8.24, 4.32, 16.73], [-6.9, 0.0, 16.73], [-10.99, 1.73, 17.59], [-9.59, 6.05, 17.59], [-8.24, 7.78, 18.46], [-6.9, 3.46, 18.46], [-10.99, 5.19, 19.32], [-9.59, 0.86, 19.32], [-8.24, 2.59, 20.19], [-6.9, 6.92, 20.19], [-10.99, 0.0, 21.05], [-9.59, 4.32, 21.05], [-8.24, 6.05, 21.92], [-6.9, 1.73, 21.92], [-10.99, 3.46, 22.78], [-9.59, 7.78, 22.78], [-8.24, 0.86, 23.65], [-6.9, 5.19, 23.65], [-10.99, 6.92, 24.51], [-9.59, 2.59, 24.51], [-8.26, 4.34, 25.37], [-6.92, 0.0, 25.39], [-10.95, 1.79, 26.36], [-9.6, 6.1, 26.26], [-8.29, 7.85, 27.15], [-6.87, 3.44, 27.05], [-10.84, 5.29, 28.19], [-9.54, 1.01, 28.18], [-8.04, 2.78, 28.97], [-7.09, 6.72, 28.82], [-10.99, 0.24, 29.98], [-8.82, 4.96, 29.71], [-6.05, 2.09, 30.2], [-6.97, 5.46, 7.42], [-8.51, 3.71, 6.99], [-11.56, 0.76, 8.07], [-9.94, 2.55, 7.96], [-10.45, 6.64, 7.88], [-7.45, 8.23, 8.76], [-2.5, 4.6, 8.06], [-5.39, 1.83, 8.91], [-4.1, 6.06, 8.96], [-2.81, 7.75, 9.88], [-1.4, 3.45, 9.79], [-5.5, 5.16, 10.67], [-4.1, 0.88, 10.68], [-2.75, 2.6, 11.53], [-1.4, 6.9, 11.55], [-5.51, 0.0, 12.4], [-4.08, 4.33, 12.4], [-2.74, 6.05, 13.28], [-1.41, 1.73, 13.26], [-5.5, 3.46, 14.13], [-4.09, 7.78, 14.13], [-2.75, 0.86, 15.0], [-1.4, 5.19, 15.0], [-5.5, 6.92, 15.86], [-4.09, 2.59, 15.86], [-2.75, 4.32, 16.73], [-1.4, 0.0, 16.73], [-5.5, 1.73, 17.59], [-4.09, 6.05, 17.59], [-2.75, 7.78, 18.46], [-1.4, 3.46, 18.46], [-5.5, 5.19, 19.32], [-4.09, 0.86, 19.32], [-2.75, 2.59, 20.19], [-1.4, 6.92, 20.19], [-5.5, 0.0, 21.05], [-4.09, 4.32, 21.05], [-2.75, 6.05, 21.92], [-1.4, 1.73, 21.92], [-5.5, 3.46, 22.78], [-4.09, 7.78, 22.78], [-2.75, 0.86, 23.65], [-1.4, 5.19, 23.65], [-5.5, 6.92, 24.51], [-4.09, 2.59, 24.51], [-2.78, 4.32, 25.31], [-1.4, 0.01, 25.34], [-5.47, 1.69, 26.23], [-4.1, 6.0, 26.24], [-2.77, 7.74, 27.0], [-1.5, 3.44, 27.03], [-5.49, 5.13, 27.99], [-4.14, 0.68, 27.96], [-2.8, 2.48, 28.74], [-1.18, 7.16, 28.56], [-5.4, 8.39, 29.8], [-4.44, 3.83, 29.76], [-0.93, 2.06, 30.14], [-1.47, 5.46, 7.42], [-3.02, 3.71, 6.99], [-6.07, 0.76, 8.07], [-4.45, 2.55, 7.96], [-4.95, 6.64, 7.88], [-1.96, 8.23, 8.76], [-13.49, 4.6, 8.06], [-16.38, 1.83, 8.91], [-15.1, 6.06, 8.96], [-13.8, 7.75, 9.88], [-12.4, 3.45, 9.79], [-0.0, 5.16, 10.67], [-15.09, 0.88, 10.68], [-13.74, 2.6, 11.53], [-12.39, 6.9, 11.55], [-0.01, 0.0, 12.4], [-15.08, 4.33, 12.4], [-13.74, 6.05, 13.28], [-12.4, 1.73, 13.26], [0.0, 3.46, 14.13], [-15.09, 7.78, 14.13], [-13.74, 0.86, 15.0], [-12.39, 5.19, 15.0], [0.0, 6.92, 15.86], [-15.09, 2.59, 15.86], [-13.74, 4.32, 16.73], [-12.39, 0.0, 16.73], [0.0, 1.73, 17.59], [-15.09, 6.05, 17.59], [-13.74, 7.78, 18.46], [-12.39, 3.46, 18.46], [0.0, 5.19, 19.32], [-15.09, 0.86, 19.32], [-13.74, 2.59, 20.19], [-12.39, 6.92, 20.19], [0.0, 0.0, 21.05], [-15.09, 4.32, 21.05], [-13.74, 6.05, 21.92], [-12.39, 1.73, 21.92], [0.0, 3.46, 22.78], [-15.09, 7.78, 22.78], [-13.74, 0.86, 23.65], [-12.39, 5.19, 23.65], [0.0, 6.92, 24.51], [-15.09, 2.59, 24.51], [-13.7, 4.31, 25.41], [-12.36, 0.04, 25.4], [-0.01, 1.73, 26.23], [-15.11, 5.98, 26.28], [-13.73, 7.72, 27.07], [-12.38, 3.55, 27.25], [-0.12, 5.13, 28.02], [-15.09, 0.78, 27.91], [-13.93, 2.61, 28.81], [-12.05, 7.29, 28.62], [-16.28, 8.58, 29.81], [-15.71, 3.8, 29.81], [-12.46, 2.19, 30.55], [-12.46, 5.46, 7.42], [-14.01, 3.71, 6.99], [-0.57, 0.76, 8.07], [-15.44, 2.55, 7.96], [-15.95, 6.64, 7.88], [-12.95, 8.23, 8.76], [-9.85, 8.41, 50.61], [-7.79, 2.28, 50.59], [-7.79, 6.7, 50.23], [-9.86, 4.78, 50.26], [-11.92, 6.57, 47.6], [-9.86, 0.4, 47.53], [-9.86, 4.68, 47.52], [-7.8, 2.83, 47.33], [-9.86, 4.73, 44.75], [-7.79, 7.14, 44.59], [-7.79, 2.81, 44.58], [-9.86, 0.9, 44.42], [-11.92, 2.79, 41.76], [-9.86, 5.2, 41.59], [-9.86, 0.88, 41.59], [-7.79, 7.61, 41.42], [-9.86, 0.86, 38.77], [-7.79, 3.27, 38.6], [-7.79, 7.59, 38.6], [-9.86, 5.68, 38.43], [-11.94, 7.58, 35.9], [-9.81, 1.4, 35.68], [-9.84, 5.73, 35.72], [-7.78, 3.89, 35.49], [-9.93, 5.82, 33.05], [-7.96, 8.18, 32.18], [-11.78, 3.86, 32.84], [-9.78, 2.09, 32.73], [-13.98, 8.41, 50.61], [-11.91, 2.28, 50.59], [-11.92, 6.7, 50.23], [-13.98, 4.78, 50.26], [-16.04, 6.57, 47.6], [-13.98, 0.4, 47.53], [-13.98, 4.68, 47.52], [-11.92, 2.83, 47.33], [-13.98, 4.73, 44.75], [-11.92, 7.14, 44.59], [-11.92, 2.81, 44.58], [-13.98, 0.9, 44.42], [-16.04, 2.79, 41.76], [-13.98, 5.2, 41.59], [-13.98, 0.88, 41.59], [-11.92, 7.61, 41.42], [-13.98, 0.86, 38.77], [-11.92, 3.27, 38.6], [-11.92, 7.59, 38.6], [-13.98, 5.68, 38.43], [-16.04, 7.55, 35.87], [-13.94, 1.38, 35.64], [-13.96, 5.67, 35.69], [-11.92, 3.82, 35.56], [-13.91, 5.68, 32.98], [-11.9, 8.12, 32.85], [-15.96, 3.95, 32.72], [-13.82, 1.9, 32.39], [-1.61, 8.41, 50.61], [-16.03, 2.28, 50.59], [-16.04, 6.7, 50.23], [-1.61, 4.78, 50.26], [-3.67, 6.57, 47.6], [-1.61, 0.4, 47.53], [-1.61, 4.68, 47.52], [-16.04, 2.83, 47.33], [-1.61, 4.73, 44.75], [-16.04, 7.14, 44.59], [-16.04, 2.81, 44.58], [-1.61, 0.9, 44.42], [-3.67, 2.79, 41.76], [-1.61, 5.2, 41.59], [-1.61, 0.88, 41.59], [-16.04, 7.61, 41.42], [-1.61, 0.86, 38.77], [-16.04, 3.27, 38.6], [-16.04, 7.59, 38.6], [-1.61, 5.68, 38.43], [-3.65, 7.58, 35.84], [-1.62, 1.37, 35.6], [-1.62, 5.69, 35.66], [-16.04, 3.79, 35.46], [-1.59, 5.71, 32.91], [-15.91, 8.07, 32.83], [-3.77, 4.05, 32.66], [-1.58, 2.1, 32.29], [-5.73, 8.41, 50.61], [-3.67, 2.28, 50.59], [-3.67, 6.7, 50.23], [-5.73, 4.78, 50.26], [-7.79, 6.57, 47.6], [-5.73, 0.4, 47.53], [-5.73, 4.68, 47.52], [-3.67, 2.83, 47.33], [-5.73, 4.73, 44.75], [-3.67, 7.14, 44.59], [-3.67, 2.81, 44.58], [-5.73, 0.9, 44.42], [-7.79, 2.79, 41.76], [-5.73, 5.2, 41.59], [-5.73, 0.88, 41.59], [-3.67, 7.61, 41.42], [-5.73, 0.86, 38.77], [-3.67, 3.27, 38.6], [-3.67, 7.59, 38.6], [-5.73, 5.68, 38.43], [-7.8, 7.6, 35.87], [-5.79, 1.37, 35.57], [-5.76, 5.74, 35.64], [-3.69, 3.82, 35.4], [-5.79, 5.8, 32.93], [-3.61, 8.13, 32.51], [-7.97, 4.0, 32.73], [-5.93, 2.13, 32.45]], "relaxed_positions_A": [[-8.0, 4.6, 8.06], [-10.89, 1.83, 8.91], [-9.6, 6.06, 8.96], [-8.3, 7.75, 9.88], [-6.9, 3.45, 9.79], [-10.99, 5.16, 10.67], [-9.6, 0.88, 10.68], [-8.24, 2.6, 11.53], [-6.89, 6.9, 11.55], [-11.0, 0.0, 12.4], [-9.58, 4.33, 12.4], [-8.24, 6.05, 13.28], [-6.91, 1.73, 13.26], [-10.99, 3.46, 14.13], [-9.59, 7.78, 14.13], [-8.24, 0.86, 15.0], [-6.9, 5.19, 15.0], [-10.99, 6.92, 15.86], [-9.59, 2.59, 15.86], [-8.24, 4.32, 16.73], [-6.9, 0.0, 16.73], [-10.99, 1.73, 17.59], [-9.59, 6.05, 17.59], [-8.24, 7.78, 18.46], [-6.9, 3.46, 18.46], [-10.99, 5.19, 19.32], [-9.59, 0.86, 19.32], [-8.24, 2.59, 20.19], [-6.9, 6.92, 20.19], [-10.99, 0.0, 21.05], [-9.59, 4.32, 21.05], [-8.24, 6.05, 21.92], [-6.9, 1.73, 21.92], [-10.99, 3.46, 22.78], [-9.59, 7.78, 22.78], [-8.24, 0.86, 23.65], [-6.9, 5.19, 23.65], [-10.99, 6.92, 24.51], [-9.59, 2.59, 24.51], [-8.26, 4.34, 25.38], [-6.9, 0.0, 25.39], [-10.95, 1.8, 26.36], [-9.6, 6.12, 26.26], [-8.29, 7.87, 27.15], [-6.88, 3.44, 27.06], [-10.84, 5.27, 28.19], [-9.53, 1.02, 28.18], [-8.07, 2.81, 29.0], [-7.12, 6.65, 28.79], [-10.92, 0.18, 30.01], [-8.84, 5.01, 29.65], [-6.06, 2.13, 30.21], [-6.97, 5.46, 7.42], [-8.51, 3.71, 6.99], [-11.56, 0.76, 8.07], [-9.94, 2.55, 7.96], [-10.45, 6.64, 7.88], [-7.45, 8.23, 8.76], [-2.5, 4.6, 8.06], [-5.39, 1.83, 8.91], [-4.1, 6.06, 8.96], [-2.81, 7.75, 9.88], [-1.4, 3.45, 9.79], [-5.5, 5.16, 10.67], [-4.1, 0.88, 10.68], [-2.75, 2.6, 11.53], [-1.4, 6.9, 11.55], [-5.51, 0.0, 12.4], [-4.08, 4.33, 12.4], [-2.74, 6.05, 13.28], [-1.41, 1.73, 13.26], [-5.5, 3.46, 14.13], [-4.09, 7.78, 14.13], [-2.75, 0.86, 15.0], [-1.4, 5.19, 15.0], [-5.5, 6.92, 15.86], [-4.09, 2.59, 15.86], [-2.75, 4.32, 16.73], [-1.4, 0.0, 16.73], [-5.5, 1.73, 17.59], [-4.09, 6.05, 17.59], [-2.75, 7.78, 18.46], [-1.4, 3.46, 18.46], [-5.5, 5.19, 19.32], [-4.09, 0.86, 19.32], [-2.75, 2.59, 20.19], [-1.4, 6.92, 20.19], [-5.5, 0.0, 21.05], [-4.09, 4.32, 21.05], [-2.75, 6.05, 21.92], [-1.4, 1.73, 21.92], [-5.5, 3.46, 22.78], [-4.09, 7.78, 22.78], [-2.75, 0.86, 23.65], [-1.4, 5.19, 23.65], [-5.5, 6.92, 24.51], [-4.09, 2.59, 24.51], [-2.78, 4.32, 25.31], [-1.37, 0.01, 25.34], [-5.48, 1.71, 26.24], [-4.11, 6.0, 26.23], [-2.77, 7.73, 27.01], [-1.5, 3.45, 27.03], [-5.46, 5.11, 27.97], [-4.1, 0.71, 27.94], [-2.79, 2.51, 28.75], [-1.07, 7.21, 28.48], [-5.53, 8.43, 29.66], [-4.44, 3.86, 29.75], [-0.9, 2.08, 30.11], [-1.47, 5.46, 7.42], [-3.02, 3.71, 6.99], [-6.07, 0.76, 8.07], [-4.45, 2.55, 7.96], [-4.95, 6.64, 7.88], [-1.96, 8.23, 8.76], [-13.49, 4.6, 8.06], [-16.38, 1.83, 8.91], [-15.1, 6.06, 8.96], [-13.8, 7.75, 9.88], [-12.4, 3.45, 9.79], [-0.0, 5.16, 10.67], [-15.09, 0.88, 10.68], [-13.74, 2.6, 11.53], [-12.39, 6.9, 11.55], [-0.01, 0.0, 12.4], [-15.08, 4.33, 12.4], [-13.74, 6.05, 13.28], [-12.4, 1.73, 13.26], [0.0, 3.46, 14.13], [-15.09, 7.78, 14.13], [-13.74, 0.86, 15.0], [-12.39, 5.19, 15.0], [0.0, 6.92, 15.86], [-15.09, 2.59, 15.86], [-13.74, 4.32, 16.73], [-12.39, 0.0, 16.73], [0.0, 1.73, 17.59], [-15.09, 6.05, 17.59], [-13.74, 7.78, 18.46], [-12.39, 3.46, 18.46], [0.0, 5.19, 19.32], [-15.09, 0.86, 19.32], [-13.74, 2.59, 20.19], [-12.39, 6.92, 20.19], [0.0, 0.0, 21.05], [-15.09, 4.32, 21.05], [-13.74, 6.05, 21.92], [-12.39, 1.73, 21.92], [0.0, 3.46, 22.78], [-15.09, 7.78, 22.78], [-13.74, 0.86, 23.65], [-12.39, 5.19, 23.65], [0.0, 6.92, 24.51], [-15.09, 2.59, 24.51], [-13.7, 4.31, 25.4], [-12.34, 0.04, 25.4], [-0.01, 1.75, 26.24], [-15.1, 5.99, 26.25], [-13.75, 7.73, 27.07], [-12.37, 3.55, 27.23], [-0.1, 5.12, 27.99], [-15.08, 0.8, 27.91], [-13.92, 2.65, 28.82], [-12.0, 7.32, 28.55], [-16.24, 8.59, 29.82], [-15.69, 3.85, 29.8], [-12.49, 2.03, 30.51], [-12.46, 5.46, 7.42], [-14.01, 3.71, 6.99], [-0.57, 0.76, 8.07], [-15.44, 2.55, 7.96], [-15.95, 6.64, 7.88], [-12.95, 8.23, 8.76], [-9.83, 8.52, 50.73], [-7.77, 2.39, 50.7], [-7.77, 6.81, 50.35], [-9.83, 4.89, 50.37], [-11.89, 6.68, 47.72], [-9.83, 0.51, 47.64], [-9.83, 4.79, 47.63], [-7.77, 2.94, 47.45], [-9.83, 4.84, 44.87], [-7.77, 7.25, 44.7], [-7.77, 2.92, 44.7], [-9.83, 1.01, 44.53], [-11.89, 2.9, 41.88], [-9.83, 5.31, 41.71], [-9.83, 0.99, 41.71], [-7.77, 7.72, 41.54], [-9.83, 0.97, 38.88], [-7.77, 3.38, 38.71], [-7.77, 7.7, 38.71], [-9.83, 5.79, 38.54], [-11.91, 7.68, 35.94], [-9.79, 1.45, 35.73], [-9.81, 5.79, 35.76], [-7.76, 3.9, 35.49], [-9.9, 5.87, 33.01], [-7.94, 8.18, 32.22], [-11.78, 3.91, 32.84], [-9.79, 2.06, 32.7], [-13.95, 8.52, 50.73], [-11.89, 2.39, 50.7], [-11.89, 6.81, 50.35], [-13.96, 4.89, 50.37], [-16.02, 6.68, 47.72], [-13.96, 0.51, 47.64], [-13.96, 4.79, 47.63], [-11.9, 2.94, 47.45], [-13.96, 4.84, 44.87], [-11.89, 7.25, 44.7], [-11.89, 2.92, 44.7], [-13.96, 1.01, 44.53], [-16.02, 2.9, 41.88], [-13.96, 5.31, 41.71], [-13.96, 0.99, 41.71], [-11.89, 7.72, 41.54], [-13.96, 0.97, 38.88], [-11.89, 3.38, 38.71], [-11.89, 7.7, 38.71], [-13.96, 5.79, 38.54], [-16.02, 7.67, 35.91], [-13.92, 1.43, 35.72], [-13.94, 5.75, 35.75], [-11.89, 3.83, 35.6], [-13.89, 5.76, 32.98], [-11.88, 8.15, 32.91], [-15.95, 3.98, 32.74], [-13.79, 1.9, 32.35], [-1.59, 8.52, 50.73], [-16.01, 2.39, 50.7], [-16.02, 6.81, 50.35], [-1.59, 4.89, 50.37], [-3.65, 6.68, 47.72], [-1.59, 0.51, 47.64], [-1.59, 4.79, 47.63], [-16.02, 2.94, 47.45], [-1.59, 4.84, 44.87], [-16.02, 7.25, 44.7], [-16.02, 2.92, 44.7], [-1.59, 1.01, 44.53], [-3.65, 2.9, 41.88], [-1.59, 5.31, 41.71], [-1.59, 0.99, 41.71], [-16.02, 7.72, 41.54], [-1.59, 0.97, 38.88], [-16.02, 3.38, 38.71], [-16.02, 7.7, 38.71], [-1.59, 5.79, 38.54], [-3.63, 7.69, 35.86], [-1.6, 1.43, 35.68], [-1.6, 5.77, 35.72], [-16.01, 3.82, 35.52], [-1.56, 5.77, 32.9], [-15.92, 8.13, 32.86], [-3.71, 4.05, 32.68], [-1.55, 2.05, 32.27], [-5.71, 8.52, 50.73], [-3.65, 2.39, 50.7], [-3.65, 6.81, 50.35], [-5.71, 4.89, 50.37], [-7.77, 6.68, 47.72], [-5.71, 0.51, 47.64], [-5.71, 4.79, 47.63], [-3.65, 2.94, 47.45], [-5.71, 4.84, 44.87], [-3.65, 7.25, 44.7], [-3.65, 2.92, 44.7], [-5.71, 1.01, 44.53], [-7.77, 2.9, 41.88], [-5.71, 5.31, 41.71], [-5.71, 0.99, 41.71], [-3.65, 7.72, 41.54], [-5.71, 0.97, 38.88], [-3.65, 3.38, 38.71], [-3.65, 7.7, 38.71], [-5.71, 5.79, 38.54], [-7.77, 7.7, 35.9], [-5.76, 1.43, 35.64], [-5.73, 5.81, 35.69], [-3.67, 3.84, 35.46], [-5.76, 5.85, 32.9], [-3.62, 8.16, 32.47], [-7.91, 3.99, 32.66], [-5.86, 2.04, 32.44]], "largest_force_eV_per_A": 0.075}, "notes_on_the_results": {"warnings": ["Alone, the slab of Si₃Ge has states deep in its gap, as a face that isn't fully reconstructed does. Its bare levels, the dipole and the work may therefore be far from a real surface's, and so may the line-up where the crystals hardly bond.", "The joined cell has next to no gap in r²SCAN, so the offsets depend on how the states there are filled.", "Alone, the slab of Si₃Ge has rearranged, moving an atom of Ge by 1.9 Å. Its bare levels are that slab's, and the work is measured against it."]}, "run_times": ["structure search with the learned potential PET-MAD and D3 (286 atoms): 849 s on 16 vCPUs (AMD EPYC).", "r²SCAN+rVV10 potentials and edges of a bulk crystal in our DFT code, 2 runs (4 atoms): 4 to 5 s each on 16 vCPUs (AMD EPYC).", "HSE06 band edges of a bulk crystal in our DFT code (4 atoms): 7 s on 16 vCPUs (AMD EPYC).", "HSE06 band edges of a bulk crystal in our DFT code (4 atoms): 26 s on 16 vCPUs (Intel Xeon).", "r²SCAN+rVV10 relaxation of a slab in our DFT code, 3 runs (112 to 286 atoms): 249 to 1,694 s each on 16 vCPUs (AMD EPYC).", "r²SCAN+rVV10 single point of a slab in our DFT code (286 atoms): 587 s on 60 vCPUs (Intel Xeon).", "r²SCAN+rVV10 single point of a slab in our DFT code, 2 runs (112 to 174 atoms): 119 to 139 s each on 16 vCPUs (AMD EPYC)."]}